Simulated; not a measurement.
{"material": "F-43m CuBr(110) on Fm-3m Li₂S(110)", "family": "junctions of semiconductors and insulators", "design": {"substrate": "Li2S", "film": "CuBr", "fit": 1}, "method": "One abrupt interface between two stoichiometric slabs in vacuum, at 0 K, with the film strained to the substrate. Indices are on the axes of each space group's standard setting. Each crystal was relaxed beforehand in r²SCAN+rVV10 in VASP. The learned potential PET-MAD ranked its faces and endings, and with D3 chose the arrangement, and but for magnetic metals and some other magnets set the film's thinning and inner displacements and each slab's far face, which DFT holds as they are. r²SCAN+rVV10 in our DFT code (PAW, 480 eV, dipole correction) relaxed up to 6 Å on each side of the interface, and the same atoms of each slab alone, for up to three pairs of endings. The values are those of the pair with the highest work of separation less the cost of its two cuts, which is the potential's less what the bare slabs gain in DFT. Band edges are those of the unstrained bulk crystals in HSE06, plus any spin–orbit shift from r²SCAN in VASP, lined up by the atoms' potentials in each slab's middle, and followed to the interface along any field there.", "check_against_measurements": {"summary": "The valence offsets were compared with published measurements on 103 pairs, whatever face was measured, and the conduction offsets on 40, many of them derived from measured gaps. They were 0.91 and 0.93 eV off (root mean square). Half of the valence offsets were within 0.38 eV, but 19 missed by over 1 eV, and the worst by 3.9 eV. Sorted afterwards, those with a face that is said to be made neutral by a partly filled plane, or with a warning of a field, did no better than predicting no change, and those with a gap of over 6 eV were about 1.2 eV off. The work and the dipole are unchecked. About a fifth of the library was added after this comparison: most of its magnets, ordered alloys and semimetals, every crystal of over 24 atoms, and those with Pr, Nd or a noble gas.", "properties": {"valence offset": {"bar": "missed, with a mean error in a change of 0.92 eV, against a bar of 0.35 and 1.76 for predicting no change", "least_change_taken_as_resolved": "0.95 eV"}, "conduction offset": {"bar": "missed, with a mean error in a change of 0.70 eV, against a bar of 0.35 and 1.42 for predicting no change", "least_change_taken_as_resolved": "0.95 eV"}}}, "known_limit": "Our DFT code often warns that a k-mesh, which is shifted off Γ, lacks the crystal's symmetry. For 107 bulk crystals with that warning, the HSE06 gaps were within 0.1 eV of VASP's. Its effect on the slabs is untested.", "warnings": ["Nothing tests how far the two crystals would react in time, or whether this interface could be grown. Other faces, endings or oxygen contents can give very different values."], "caution": "Some of these results are doubtful; see the notes after them.", "substrate": {"formula": "Li2S", "space_group": "Fm-3m", "lattice_lengths_A": [5.66, 5.66, 5.66], "face": "(110)", "cells_in_the_ending": 1, "outer_planes_before_relaxing": "Li₂S, Li₂S at 2.0 Å", "on_the_relaxed_bare_face": "each element's outermost atom lies at a depth of 0.0 Å for S and 0.1 Å for Li", "hse06_gap_eV": 4.32, "r2scan_rvv10_gap_without_spin_orbit_coupling_eV": 3.8, "spin_orbit_coupling_included": false, "bare_ionisation_energy_eV": 6.12, "bare_electron_affinity_eV": 1.79}, "film": {"formula": "CuBr", "space_group": "F-43m", "lattice_lengths_A": [5.624, 5.624, 5.624], "face": "(110)", "cells_in_the_ending": 1, "outer_planes_before_relaxing": "CuBr, CuBr at 2.0 Å", "on_the_relaxed_bare_face": "each element's outermost atom lies at a depth of 0.0 Å for Br and 1.2 Å for Cu", "note": "The lattice lengths are the unstrained crystal's, and the bare levels the strained film's.", "hse06_gap_eV": 2.19, "r2scan_rvv10_gap_without_spin_orbit_coupling_eV": 0.88, "spin_orbit_coupling_included": true, "bare_ionisation_energy_eV": 5.92, "bare_electron_affinity_eV": 3.73}, "fit": "1 cell of CuBr(110) on 1 of Li₂S(110), with [1-10] along [1-10], in 22.7 Å² and 51 atoms; the film is strained by +0.6% and +0.6% in the plane and −0.8% along its normal", "values": {"valence_offset_eV": 1.16, "conduction_offset_eV": -0.98, "work_of_separation_J_per_m2": 0.9, "shortest_distance_across_A": 2.2, "interface_dipole_eV": 0.96, "alignment": "straddling (type I), with the lower conduction edge in CuBr and the higher valence edge in CuBr"}, "standard_errors": {}, "definitions": {"valence_offset_eV": "The film's valence edge less the substrate's.", "conduction_offset_eV": "The film's conduction edge less the substrate's.", "work_of_separation_J_per_m2": "The energy to part the interface into two relaxed slabs, with the film still strained.", "shortest_distance_across_A": "The shortest distance between an atom of the substrate and one of the film.", "interface_dipole_eV": "How far joining raises the film's levels against the substrate's, from where a common vacuum level puts them."}, "search": ["the learned potential PET-MAD, with D3's dispersion, relaxed 32 placings, and has a work of separation of 1.00 J/m² for this one", "Li₂S ends, before relaxing and in one cell of its face, in Li₂S, Li₂S at 2.0 Å", "CuBr ends, before relaxing and in one cell of its face, in CuBr, CuBr at 2.0 Å"], "other_endings": [], "bonding": "shortest distance across 2.20 Å (Cu–S, the film's atom first); contacts within 1.17 times their covalent radii and 0.7 Å of both atoms' shortest: Cu–S 4.4 per nm² at 2.20 Å, Br–Li 8.8 per nm² at 2.56–2.60 Å, Cu–Li 8.8 per nm² at 2.79–2.81 Å", "structure": {"cell_A": [[4.002, 0.0, 0.0], [0.0, 5.66, 0.0], [0.0, 0.0, 53.76]], "symbols": "Li Li S Li Li S Li Li S Li Li S Li Li S Li Li S Li Li S Li Li S Li Li S Cu Br Cu Br Cu Br Cu Br Cu Br Cu Br Cu Br Cu Br Cu Br Cu Br Cu Br Cu Br", "substrate_atoms": 27, "positions_from_the_learned_potential_A": [[2.0, 1.26, 7.08], [2.0, 4.39, 7.08], [0.0, 0.0, 7.01], [0.0, 4.26, 8.98], [0.0, 1.4, 8.98], [2.0, 2.83, 8.94], [2.0, 1.41, 10.97], [2.0, 4.25, 10.97], [0.0, 0.0, 10.99], [4.0, 4.24, 12.96], [0.0, 1.41, 12.96], [2.0, 2.83, 12.96], [2.0, 1.41, 14.96], [2.0, 4.24, 14.96], [0.0, 0.0, 14.96], [0.0, 4.24, 16.97], [4.0, 1.41, 16.97], [2.0, 2.83, 16.97], [2.0, 1.41, 18.95], [2.0, 4.25, 18.95], [0.0, 0.0, 18.95], [4.0, 4.24, 20.92], [0.0, 1.43, 20.93], [2.0, 2.83, 20.96], [2.0, 1.41, 23.02], [2.0, 4.35, 22.82], [4.0, 0.03, 22.87], [1.98, 0.98, 45.5], [3.98, 0.46, 46.75], [3.98, 4.9, 44.73], [1.98, 3.3, 44.64], [1.97, 1.62, 42.95], [3.97, 0.27, 42.55], [3.97, 4.32, 40.73], [1.97, 2.93, 40.73], [1.97, 1.49, 38.75], [3.97, 0.1, 38.75], [3.97, 4.32, 36.78], [1.97, 2.93, 36.78], [1.97, 1.49, 34.81], [3.97, 0.1, 34.81], [3.97, 4.32, 32.84], [1.97, 2.93, 32.84], [1.97, 1.49, 30.86], [3.97, 0.1, 30.87], [3.99, 4.32, 28.9], [1.98, 2.94, 28.91], [1.98, 1.45, 26.97], [3.99, 0.1, 26.93], [0.03, 4.58, 24.76], [2.01, 3.01, 25.05]], "relaxed_positions_A": [[2.0, 1.26, 7.08], [2.0, 4.39, 7.08], [0.0, 0.0, 7.01], [0.0, 4.26, 8.98], [0.0, 1.4, 8.98], [2.0, 2.83, 8.94], [2.0, 1.41, 10.97], [2.0, 4.25, 10.97], [0.0, 0.0, 10.99], [4.0, 4.24, 12.96], [0.0, 1.41, 12.96], [2.0, 2.83, 12.96], [2.0, 1.41, 14.96], [2.0, 4.24, 14.96], [0.0, 0.0, 14.96], [0.0, 4.24, 16.97], [4.0, 1.41, 16.97], [2.0, 2.83, 16.97], [2.0, 1.41, 18.96], [2.0, 4.25, 18.96], [-0.0, 0.0, 18.95], [4.0, 4.23, 20.93], [0.0, 1.43, 20.95], [2.0, 2.82, 20.97], [2.0, 1.42, 23.07], [2.0, 4.35, 22.84], [4.0, 0.03, 22.88], [1.99, 0.98, 45.52], [3.99, 0.46, 46.78], [3.99, 4.9, 44.76], [1.98, 3.3, 44.67], [1.98, 1.62, 42.97], [3.98, 0.27, 42.58], [3.98, 4.32, 40.75], [1.97, 2.93, 40.75], [1.98, 1.49, 38.78], [3.97, 0.1, 38.78], [3.98, 4.32, 36.81], [1.97, 2.93, 36.81], [1.98, 1.49, 34.84], [3.97, 0.1, 34.84], [3.98, 4.32, 32.86], [1.97, 2.93, 32.86], [1.98, 1.49, 30.89], [3.97, 0.1, 30.89], [3.99, 4.32, 28.92], [1.98, 2.94, 28.93], [1.98, 1.46, 27.0], [3.99, 0.1, 26.95], [0.02, 4.58, 24.78], [2.0, 3.01, 25.07]], "largest_force_eV_per_A": 0.019}, "notes_on_the_results": {"warnings": ["Alone, the slab of CuBr has rearranged, moving an atom of Cu by 1.2 Å. Its bare levels are that slab's, and the work is measured against it."]}, "run_times": ["structure search with the learned potential PET-MAD and D3 (51 atoms): 107 s on 16 vCPUs (AMD EPYC).", "r²SCAN+rVV10 potentials and edges of a bulk crystal in our DFT code, 2 runs (2 to 3 atoms): 6 s each on 16 vCPUs (AMD EPYC).", "HSE06 band edges of a bulk crystal in our DFT code, 2 runs (2 to 3 atoms): 5 to 6 s each on 16 vCPUs (AMD EPYC).", "r²SCAN+rVV10 relaxation of a slab in our DFT code, 3 runs (24 to 51 atoms): 11 to 63 s each on 16 vCPUs (AMD EPYC, Intel Xeon).", "r²SCAN+rVV10 single point of a slab in our DFT code, 3 runs (24 to 51 atoms): 9 to 116 s each on 16 vCPUs (AMD EPYC, Intel Xeon)."]}